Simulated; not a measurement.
{"formula": "Cs3TcH8", "space_group": "I-42m", "property": "effective masses", "method": {"name": "r²SCAN without spin–orbit coupling or phonons, as the bare bands' conductivity masses, averaged over each edge's carriers at 300 K", "program": "The DFT code and BoltzTraP2 26.3.1", "known_error": "We have no test on bands as narrow as its holes', whose masses depend strongly on the functional, and whose real carriers often hop as small polarons, while in our tests the electrons' masses of 12 semiconductors were 8% off HSE06's."}, "notes": ["A carrier's mass is the harmonic mean over directions.", "The distance to the next band is the least at one k-point, among the states within 0.1 eV of the edge.", "A density-of-states mass gives the effective density of states at 300 K, and can lie under the conductivity mass where a band isn't parabolic.", "The remaining notes are on the crystal's structure and ground state.", "The gap in r²SCAN is typically 20 to 30% too narrow, by our tests."], "values": {"electron_mass_mₑ": 0.93, "electron_masses_by_direction_mₑ": {"in the ab plane": 0.63, "along c": 17}, "electron_density_of_states_mass_mₑ": 2.0, "effective_density_of_conduction_states_at_300_K_per_cm3": 7.3e+19, "conduction_bottom_at": "Γ", "distance_to_the_next_conduction_band_eV": 0.22, "hole_mass_mₑ": 16, "hole_masses_by_direction_mₑ": {"in the ab plane": 20, "along c": 12}, "hole_density_of_states_mass_mₑ": 11, "effective_density_of_valence_states_at_300_K_per_cm3": 9e+20, "valence_top_at": "Γ", "distance_to_the_next_valence_band_eV": 2.3}, "structure": {"cell": {"a": 6.885, "c": 8.622}, "sites": [["Cs", "2a", 0, 0, 0], ["Cs", "4d", 0, 0.5, 0.25], ["Tc", "2b", 0, 0, 0.5], ["H", "8i", 0.0987, 0.0987, 0.3396], ["H", "8i", 0.1728, 0.1728, 0.549]], "relaxed_in": "r²SCAN", "starting_structure": "a guess, made by putting other elements into another crystal's structure, and relaxing or resizing it with learned potentials"}, "ground_state": {"method": "r²SCAN", "program": "dft", "energy_above_hull_meV_per_atom": 0, "magnetic_order": "none"}, "run_times": {"this_property": ["r²SCAN single point with band energies, 2 runs (12 atoms, 75 k-points): 8 s (bands at 1 k-point) and 12 s (bands at 40 k-points) on 4 vCPUs (Intel Xeon).", "r²SCAN single point with band energies, 4 runs (12 atoms, 75 k-points): from 8 s (bands at 320 k-points) to 22 s (bands at 252 k-points) on 16 vCPUs, summing to 60 s.", "BoltzTraP2, band interpolation and Boltzmann transport (12 atoms, 3 bands, 460 irreducible k-points): 5 s on 4 vCPUs (Intel Xeon).", "Together these used 18 vCPU-minutes."]}}